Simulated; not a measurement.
{"material": "Fd-3m YNi₂(110) on Pm-3m K₃AuO(110)", "family": "metals on semiconductors and insulators", "design": {"substrate": "K3AuO", "film": "YNi2", "fit": 1}, "method": "One abrupt interface between two stoichiometric slabs in vacuum, at 0 K, with the film strained to the substrate. Indices are on the axes of each space group's standard setting. Each crystal was relaxed beforehand in r²SCAN+rVV10 in VASP. The learned potential PET-MAD ranked its faces and endings, and with D3 chose the arrangement, and but for magnetic metals and some other magnets set the film's thinning and inner displacements and each slab's far face, which DFT holds as they are. r²SCAN+rVV10 in our DFT code (PAW, 480 eV, dipole correction) relaxed up to 6 Å on each side of the interface, and the same atoms of each slab alone, for up to three pairs of endings. The values are those of the pair with the highest work of separation less the cost of its two cuts, which is the potential's less what the bare slabs gain in DFT. Band edges are those of the unstrained bulk crystals in HSE06, plus any spin–orbit shift from r²SCAN in VASP, lined up by the atoms' potentials in each slab's middle, and followed to the interface along any field there.", "check_against_measurements": {"summary": "The barriers were compared with published measurements on 249 pairs, whatever face was measured and with a pair's two barriers related by its measured gap, and were 0.45 eV off for electrons and 0.53 for holes (root mean square), with the largest misses on wide gaps. Their differences between two substrates under one metal beat predicting none, though for electrons only narrowly without the gaps of over 5 eV, but those between two metals on one substrate didn't: they were 0.44 eV off against 0.38, though 70% of those measured at 0.2 eV or more had the right sign. The works were compared with those of 62 pairs, mostly from liquid drops on ceramics or glass and then raised by 28% (the median by which the solid metals' calculated surface energies exceed their liquids' measured surface tensions), and were 0.76 J/m² too high on average, most of all on nitrides, SiC and diamond, and their differences were worse than predicting none (1.04 against 0.54 J/m²). The dipole is unchecked. Where two metals' barriers were calculated to differ by 0.65 eV or more, the measured difference was typically a third of that, so a ranking of metals is the calculation's, and may not hold in real contacts. The 25 electron barriers that were calculated at 0.6 eV or less, with 1.5 eV or more for holes, were 0.5 eV too low on average. About a fifth of the library was added after this comparison: most of its magnets, ordered alloys and semimetals, every crystal of over 24 atoms, and those with Pr, Nd or a noble gas. Eleven electron barriers with those metals, seven of them Cr's, were then 0.77 eV off, or 0.43 without Cr on BN, which was 2.2 eV too low. Three more were stopped unfinished.", "properties": {"electron barrier": {"bar": "missed, with an error in a change of substrate of 0.63 eV, against a bar of 0.40 and 1.31 for predicting no change", "least_change_taken_as_resolved": "0.65 eV"}, "hole barrier": {"bar": "missed, with an error in a change of substrate of 0.80 eV, against a bar of 0.40 and 1.71 for predicting no change", "least_change_taken_as_resolved": "0.8 eV"}}, "failed": {"a barrier's change between two metals on one substrate": "an error of 0.44 eV, against a bar of 0.40 and 0.38 for predicting no change", "work of separation": "an error in a change of 1.04 J/m², against a bar of 0.45 and 0.54 for predicting no change"}}, "known_limit": "Against measurements of liquid metals on crystals with a gap, this method's works of separation did worse than predicting no change. They are those of ideal, clean faces, and can be many times the measured ones, above all on diamond, SiC and nitrides.", "warnings": ["Nothing tests how far the two crystals would react in time, or whether this interface could be grown. Other faces, endings or oxygen contents can give very different values."], "caution": "Some of these results are doubtful; see the notes after them.", "substrate": {"formula": "K3AuO", "space_group": "Pm-3m", "lattice_lengths_A": [5.185, 5.185, 5.185], "face": "(110)", "cells_in_the_ending": 1, "outer_planes_before_relaxing": "K, KAuO at 1.8 Å (the cut goes through a plane of K₂, and leaves it partly filled, with K)", "on_the_relaxed_bare_face": "each element's outermost atom lies at a depth of 0.0 Å for K, 1.4 Å for O and 1.6 Å for Au", "hse06_gap_eV": 1.41, "r2scan_rvv10_gap_without_spin_orbit_coupling_eV": 0.65, "spin_orbit_coupling_included": true, "bare_ionisation_energy_eV": 2.36, "bare_electron_affinity_eV": 0.96}, "film": {"formula": "YNi2", "space_group": "Fd-3m", "lattice_lengths_A": [7.101, 7.101, 7.101], "face": "(110)", "cells_in_the_ending": 1, "outer_planes_before_relaxing": "Ni, Y₂Ni₂ at 1.3 Å, Ni₂ at 2.5 Å (the cut goes through a plane of Ni₂, and leaves it partly filled, with Ni)", "on_the_relaxed_bare_face": "each element's outermost atom lies at a depth of 0.0 Å for Ni and 0.7 Å for Y", "note": "The lattice lengths are the unstrained crystal's, and the bare levels the strained film's.", "bare_work_function_eV": 3.79}, "fit": "1 cell of YNi₂(110) on 1 of K₃AuO(110), with [1-10] along [001], in 38.0 Å² and 60 atoms; the film is strained by +3.3% and +3.3% in the plane and −2.3% along its normal", "values": {"electron_barrier_eV": -0.0, "hole_barrier_eV": 1.41, "work_of_separation_J_per_m2": 1.99, "shortest_distance_across_A": 2.04, "interface_dipole_eV": 2.83}, "standard_errors": {"electron_barrier_eV": 0.2, "hole_barrier_eV": 0.2, "interface_dipole_eV": 0.2}, "definitions": {"electron_barrier_eV": "The substrate's conduction edge less the Fermi level.", "hole_barrier_eV": "The Fermi level less the substrate's valence edge.", "work_of_separation_J_per_m2": "The energy to part the interface into two relaxed slabs, with the film still strained.", "shortest_distance_across_A": "The shortest distance between an atom of the substrate and one of the film.", "interface_dipole_eV": "How far joining raises the film's levels against the substrate's, from where a common vacuum level puts them.", "standard_errors": "Rough allowances for tied endings, a field in a slab, charge in r²SCAN's bands or a semimetal's gap on the k-mesh. They aren't statistical, and leave out the method's own error."}, "search": ["the learned potential PET-MAD, with D3's dispersion, relaxed 32 placings of 3 pairs of endings, and has a work of separation of 2.10 J/m² for this one", "K₃AuO ends, before relaxing and in one cell of its face, in K, KAuO at 1.8 Å (the cut goes through a plane of K₂, and leaves it partly filled, with K)", "YNi₂ ends, before relaxing and in one cell of its face, in Ni, Y₂Ni₂ at 1.3 Å, Ni₂ at 2.5 Å (the cut goes through a plane of Ni₂, and leaves it partly filled, with Ni)"], "other_endings": ["in the same DFT with YNi₂ ending in Y₂Ni₂, Ni₂ at 1.3 Å, Y₂Ni₂ at 2.5 Å, which ranks 0.20 J/m² behind: electron barrier −0.04 eV, hole barrier 1.45 eV, dipole +2.40 eV and work of separation 1.80 J/m², with a bare work function of 3.31 eV for YNi₂ and Y–O nearest across (its joined cell's furthest atom, of Y, moved 1.53 Å; less sure, for charge in r²SCAN's own bands, a negative barrier, a rearranged joined cell and the start of a reaction or of mixing)", "in the same DFT with YNi₂ ending in Ni₂, Y₂Ni₂ at 1.3 Å, Ni₂ at 2.5 Å, which ranks 0.56 J/m² behind: electron barrier −0.08 eV, hole barrier 1.49 eV, dipole +3.15 eV and work of separation 1.43 J/m², with a bare work function of 4.02 eV for YNi₂ and Ni–O nearest across (its joined cell's furthest atom, of K, moved 1.83 Å; less sure, for charge in r²SCAN's own bands, a negative barrier and a rearranged joined cell)"], "bonding": "shortest distance across 2.04 Å (Y–O, the film's atom first); contacts within 1.17 times their covalent radii and 0.7 Å of both atoms' shortest: Y–O 2.6 per nm² at 2.04 Å, Ni–Au 2.6 per nm² at 2.51 Å, Y–Au 2.6 per nm² at 3.02 Å, Ni–K 7.9 per nm² at 3.31–3.65 Å", "structure": {"cell_A": [[5.185, 0.0, 0.0], [0.0, 7.333, 0.0], [0.0, 0.0, 48.0]], "symbols": "K K Au O K K K Au O K K K Au O K K K Au O K K K Au O K K K Au O K Ni Y Y Ni Ni Ni Ni Y Y Ni Ni Ni Ni Y Y Ni Ni Ni Ni Y Y Ni Ni Ni Ni Y Y Ni Ni Ni", "substrate_atoms": 30, "positions_from_the_learned_potential_A": [[2.59, 2.06, 6.95], [0.0, 6.96, 8.32], [5.18, 3.42, 8.59], [2.59, 0.08, 8.35], [2.59, 5.34, 10.01], [2.59, 1.65, 10.4], [0.0, 3.67, 12.02], [0.0, 0.0, 12.02], [2.59, 3.67, 12.02], [2.59, 1.83, 13.86], [2.59, 5.5, 13.86], [0.0, 0.0, 15.69], [0.0, 3.67, 15.69], [2.59, 0.0, 15.69], [2.59, 5.5, 17.52], [2.59, 1.83, 17.52], [0.0, 3.67, 19.36], [0.0, 0.0, 19.36], [2.59, 3.67, 19.36], [2.59, 1.83, 21.19], [2.59, 5.5, 21.19], [0.0, 0.09, 22.9], [5.17, 3.65, 23.09], [2.59, 7.31, 23.13], [2.58, 5.26, 24.55], [2.59, 1.69, 25.0], [5.18, 4.2, 26.65], [5.18, 0.81, 27.57], [2.59, 3.76, 26.85], [2.58, 6.12, 28.08], [5.19, 2.28, 41.05], [0.0, 6.76, 40.24], [2.6, 1.61, 40.38], [3.89, 4.11, 39.89], [1.28, 4.1, 39.88], [2.59, 6.03, 39.0], [5.18, 2.23, 38.81], [2.59, 3.19, 37.64], [5.18, 5.02, 37.65], [1.3, 0.44, 37.74], [3.87, 0.43, 37.74], [5.18, 2.25, 36.43], [2.59, 5.96, 36.48], [5.18, 6.89, 35.25], [2.59, 1.33, 35.25], [3.89, 4.11, 35.25], [1.29, 4.11, 35.25], [2.59, 5.92, 34.06], [5.18, 2.27, 34.06], [2.59, 2.85, 32.34], [5.18, 4.95, 32.84], [1.27, 0.38, 32.88], [3.9, 0.38, 32.88], [5.18, 2.33, 31.71], [2.58, 5.99, 31.64], [5.18, 7.21, 30.45], [2.59, 2.63, 28.56], [3.94, 4.35, 30.47], [1.22, 4.35, 30.47], [5.18, 2.53, 29.44]], "relaxed_positions_A": [[2.59, 2.06, 6.95], [0.0, 6.96, 8.32], [5.18, 3.42, 8.59], [2.59, 0.08, 8.35], [2.59, 5.34, 10.01], [2.59, 1.65, 10.4], [0.0, 3.67, 12.02], [0.0, 0.0, 12.02], [2.59, 3.67, 12.02], [2.59, 1.83, 13.86], [2.59, 5.5, 13.86], [0.0, 0.0, 15.69], [0.0, 3.67, 15.69], [2.59, 0.0, 15.69], [2.59, 5.5, 17.52], [2.59, 1.83, 17.52], [0.0, 3.67, 19.36], [0.0, 0.0, 19.36], [2.59, 3.67, 19.36], [2.59, 1.83, 21.19], [2.59, 5.5, 21.19], [-0.0, 0.12, 23.02], [5.18, 3.68, 23.04], [2.59, 7.32, 23.06], [2.59, 5.33, 24.59], [2.59, 1.69, 25.0], [5.18, 4.15, 26.61], [5.18, 0.85, 27.62], [2.59, 3.73, 26.84], [2.59, 6.09, 28.02], [5.18, 2.3, 41.05], [-0.0, 6.78, 40.25], [2.59, 1.62, 40.38], [3.89, 4.12, 39.89], [1.28, 4.12, 39.89], [2.59, 6.04, 39.01], [5.18, 2.24, 38.82], [2.59, 3.21, 37.65], [5.18, 5.04, 37.66], [1.3, 0.45, 37.75], [3.87, 0.45, 37.75], [5.18, 2.27, 36.43], [2.59, 5.98, 36.49], [5.18, 6.91, 35.25], [2.59, 1.35, 35.25], [3.89, 4.13, 35.26], [1.29, 4.12, 35.25], [2.58, 5.92, 34.07], [5.18, 2.26, 34.07], [2.58, 2.84, 32.34], [5.18, 4.93, 32.86], [1.27, 0.38, 32.89], [3.9, 0.38, 32.89], [5.18, 2.29, 31.71], [2.59, 5.98, 31.67], [5.18, 7.18, 30.47], [2.59, 2.6, 28.54], [3.92, 4.34, 30.5], [1.25, 4.34, 30.5], [5.18, 2.56, 29.46]], "largest_force_eV_per_A": 0.019}, "notes_on_the_results": {"warnings": ["K₃AuO's bare levels, and so the dipole, are those of its partly filled plane, and may be far from a real surface's. So may the line-up, where the crystals hardly bond.", "The Fermi level has reached r²SCAN's own conduction band, whose carriers hold it back, so the barriers are less sure. The edges are read just behind the relaxed atoms.", "A negative barrier's size isn't reliable, since the edges were corrected after the charge had settled, and the k-mesh misses the band's extremum. It means that there is little or no barrier, and that the other is about the gap.", "The joined cell has rearranged, moving an atom of Au in K₃AuO by 1.3 Å and an atom of Y in YNi₂ by 2.2 Å, and another search could end elsewhere.", "The crystals have begun to react or mix, and the values include that. These atoms have lost at least half of their shortest bonds to their own crystal, and are bonded to the other: 1 Y of YNi₂ (from Ni to O)."]}, "run_times": ["structure search with the learned potential PET-MAD and D3 (60 atoms): 301 s on 16 vCPUs (AMD EPYC).", "r²SCAN+rVV10 potentials and edges of a bulk crystal in our DFT code (5 atoms): 5 s on 16 vCPUs (AMD EPYC).", "HSE06 band edges of a bulk crystal in our DFT code (5 atoms): 5 s on 16 vCPUs (AMD EPYC).", "r²SCAN+rVV10 relaxation of a slab in our DFT code, 7 runs (30 to 60 atoms): 36 to 280 s each on 16 vCPUs (AMD EPYC).", "r²SCAN+rVV10 single point of a slab in our DFT code, 7 runs (30 to 60 atoms): 22 to 179 s each on 16 vCPUs (AMD EPYC)."]}